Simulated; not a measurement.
{"formula": "SiSb2", "space_group": "Pbam", "property": "effective masses", "method": {"name": "r²SCAN+rVV10 without spin–orbit coupling or phonons, as the bare bands' conductivity masses, averaged over each edge's carriers at 300 K", "program": "The DFT code and BoltzTraP2 26.3.1", "known_error": "In our tests against HSE06 with spin–orbit coupling, r²SCAN's mean masses were 8% off for the electrons of 12 semiconductors and 13% off for the holes of nine, which were mostly too light."}, "notes": ["The layers lie in the ac plane.", "A carrier's mass is the harmonic mean over directions.", "The distance to the next band is the least at one k-point, among the states within 0.1 eV of the edge.", "Coordinates of k are in the reciprocal axes of the conventional cell.", "The remaining notes are on the crystal's structure and ground state.", "Without spin–orbit coupling, a narrow gap in r²SCAN+rVV10 of a compound of Sb, Te, Hg or Tl can be too wide as well as too narrow."], "values": {"electron_mass_mₑ": 0.39, "electron_masses_by_direction_mₑ": {"along c": 0.35, "along a": 0.39, "along b": 0.43}, "electron_mass_within_layers_mₑ": 0.37, "electron_density_of_states_mass_mₑ": 0.79, "effective_density_of_conduction_states_at_300_K_per_cm3": 1.8e+19, "conduction_bottom_at": "near k = (0, 0, 0.37)", "distance_to_the_next_conduction_band_eV": 0.0, "hole_mass_mₑ": 0.4, "hole_masses_by_direction_mₑ": {"along a": 0.23, "along c": 0.59, "along b": 0.75}, "hole_mass_within_layers_mₑ": 0.33, "hole_density_of_states_mass_mₑ": 0.72, "effective_density_of_valence_states_at_300_K_per_cm3": 1.5e+19, "valence_top_at": "Γ", "distance_to_the_next_valence_band_eV": 0.0}, "structure": {"cell": {"a": 10.831, "b": 16.053, "c": 4.067}, "sites": [["Si", "4g", 0.0897, 0.1381, 0], ["Si", "4h", 0.1898, 0.7615, 0.5], ["Sb", "4g", 0.1633, 0.2903, 0], ["Sb", "4g", 0.2727, 0.0331, 0], ["Sb", "4h", 0.0533, 0.8957, 0.5], ["Sb", "4h", 0.0849, 0.6127, 0.5]], "relaxed_in": "r²SCAN+rVV10", "starting_structure": "a guess, made by putting other elements into another crystal's structure, and relaxing or resizing it with learned potentials"}, "ground_state": {"method": "r²SCAN+rVV10", "program": "dft", "energy_above_hull_meV_per_atom": 102, "magnetic_order": "none"}, "run_times": {"this_property": ["r²SCAN+rVV10 single point with band energies, 7 runs (24 atoms, 32 k-points): from 14 s (bands at 1 k-point) to 2.4 min (bands at 320 k-points) on 16 vCPUs (Intel Xeon), summing to 8.7 min.", "BoltzTraP2, band interpolation and Boltzmann transport (24 atoms, 7 bands, 614 irreducible k-points): 10 s on 4 vCPUs (AMD EPYC).", "Together these used 2.3 vCPU-hours."]}}